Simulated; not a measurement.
{"material": "P-6m2 TaN(10-10) on Pnma Ba₅P₄(010)", "family": "metals on semiconductors and insulators", "design": {"substrate": "Ba5P4", "film": "TaN P-6m2", "fit": 1}, "method": "Our DFT code. r²SCAN+rVV10 with PAW at 480 eV and a dipole correction, on two stoichiometric slabs that meet at one interface, in vacuum. A metal's slab is about 12 Å thick, and another's about 18 to 22 Å, or less in the densest crystals. The learned potential PET-MAD, with D3, thins the strained film, relaxes each slab's far face, and searches the placings of a few stored endings. It moves a magnetic metal, and some other magnets, only as a whole, and those thin as a usual metal does. For up to three pairs of endings, DFT then relaxes up to 6 Å on each side of the interface, with the rest of the film rigid, and the same atoms of each slab alone. The values are those of the pair with the highest work of separation less the cost of its two cuts, which is the potential's less what the bare slabs gain in DFT. Band edges are the unstrained bulk crystals' in HSE06, plus spin–orbit shifts from r²SCAN in VASP where an element is as heavy as Cu (in a magnet, only with Se, Br, Te or I). They are lined up by the atoms' potentials in each slab's middle, and followed to the interface along any field there. Where a metal's carriers enter r²SCAN's own bands, they are read just behind the relaxed atoms. The crystals were relaxed once beforehand in VASP's r²SCAN+rVV10, and PET-MAD ranked their faces.", "check_against_measurements": {"summary": "The barriers were compared with published measurements on 249 pairs, whatever face was measured and with a pair's two barriers related by its measured gap, and were 0.45 eV off for electrons and 0.53 for holes (root mean square), with the largest misses on wide gaps. Their differences between two substrates under one metal beat predicting none, though for electrons only narrowly without the gaps of over 5 eV, but those between two metals on one substrate didn't: they were 0.44 eV off against 0.38, though 70% of those measured at 0.2 eV or more had the right sign. The works were compared with those of 62 pairs, mostly from liquid drops on ceramics or glass and then raised by 28% (the median by which the solid metals' calculated surface energies exceed their liquids' measured surface tensions), and were 0.76 J/m² too high on average, most of all on nitrides, SiC and diamond, and their differences were worse than predicting none (1.04 against 0.54 J/m²). The dipole is unchecked. Where two metals' barriers were calculated to differ by 0.65 eV or more, the measured difference was typically a third of that, so a ranking of metals is the calculation's, and may not hold in real contacts. The 25 electron barriers that were calculated at 0.6 eV or less, with 1.5 eV or more for holes, were 0.5 eV too low on average. About a fifth of the library was added after this comparison: most of its magnets, ordered alloys and semimetals, every crystal of over 24 atoms, and those with Pr, Nd or a noble gas. Eleven electron barriers with those metals, seven of them Cr's, were then 0.77 eV off, or 0.43 without Cr on BN, which was 2.2 eV too low. Three more were stopped unfinished.", "properties": {"electron barrier": {"bar": "missed, with an error in a change of substrate of 0.63 eV, against a bar of 0.40 and 1.31 for predicting no change", "least_change_taken_as_resolved": "0.65 eV"}, "hole barrier": {"bar": "missed, with an error in a change of substrate of 0.80 eV, against a bar of 0.40 and 1.71 for predicting no change", "least_change_taken_as_resolved": "0.8 eV"}}, "failed": {"a barrier's change between two metals on one substrate": "an error of 0.44 eV, against a bar of 0.40 and 0.38 for predicting no change", "work of separation": "an error in a change of 1.04 J/m², against a bar of 0.45 and 0.54 for predicting no change"}}, "known_limit": "Against measurements of liquid metals on crystals with a gap, this method's works of separation did worse than predicting no change. They are those of ideal, clean faces, and can be many times the measured ones, above all on diamond, SiC and nitrides.", "no_result": "The band edges of bulk Ba₅P₄ couldn't be calculated, so no DFT was run on the interface. The electrons did not reach self-consistency.", "run_times": ["structure search with the learned potential PET-MAD and D3 (134 atoms): 176 s on 16 vCPUs (AMD EPYC).", "r²SCAN+rVV10 potentials and edges of a bulk crystal in our DFT code (36 atoms): 35 s on 16 vCPUs (Intel Xeon).", "HSE06 band edges of a bulk crystal in our DFT code (36 atoms): 22 s on 60 vCPUs (AMD EPYC).", "a step, with no result: 1,760 s on 16 vCPUs (AMD EPYC)."]}